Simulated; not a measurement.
{"material": "P-42₁m AgYTe₂(101) on Fm-3m PbS(111)", "family": "junctions of semiconductors and insulators", "design": {"substrate": "PbS", "film": "AgYTe2", "fit": 1}, "method": "One abrupt interface between two stoichiometric slabs in vacuum, at 0 K, with the film strained to the substrate. Indices are on the axes of each space group's standard setting. Each crystal was relaxed beforehand in r²SCAN+rVV10 in VASP. The learned potential PET-MAD ranked its faces and endings, and with D3 chose the arrangement, and but for magnetic metals and some other magnets set the film's thinning and inner displacements and each slab's far face, which DFT holds as they are. r²SCAN+rVV10 in our DFT code (PAW, 480 eV, dipole correction) relaxed up to 6 Å on each side of the interface, and the same atoms of each slab alone, for up to three pairs of endings. The values are those of the pair with the highest work of separation less the cost of its two cuts, which is the potential's less what the bare slabs gain in DFT. Band edges are those of the unstrained bulk crystals in HSE06, plus any spin–orbit shift, lined up by the atoms' potentials in each slab's middle, and followed to the interface along any field there. The spin–orbit shifts of PbS are HSE06's own, on that build. They're how far the whole zone's edges move, against the mean potential, when the coupling is turned on. The spin–orbit shifts of AgYTe₂ are from r²SCAN in VASP.", "check_against_measurements": {"summary": "The valence offsets were compared with published measurements on 103 pairs, whatever face was measured, and the conduction offsets on 40, many of them derived from measured gaps. They were 0.91 and 0.93 eV off (root mean square). Half of the valence offsets were within 0.38 eV, but 19 missed by over 1 eV, and the worst by 3.9 eV. Sorted afterwards, those with a face that is said to be made neutral by a partly filled plane, or with a warning of a field, did no better than predicting no change, and those with a gap of over 6 eV were about 1.2 eV off. The work and the dipole are unchecked. About a fifth of the library was added after this comparison: most of its magnets, ordered alloys and semimetals, every crystal of over 24 atoms, and those with Pr, Nd or a noble gas.", "properties": {"valence offset": {"bar": "missed, with a mean error in a change of 0.92 eV, against a bar of 0.35 and 1.76 for predicting no change", "least_change_taken_as_resolved": "0.95 eV"}, "conduction offset": {"bar": "missed, with a mean error in a change of 0.70 eV, against a bar of 0.35 and 1.42 for predicting no change", "least_change_taken_as_resolved": "0.95 eV"}}}, "known_limit": "Our DFT code often warns that a k-mesh, which is shifted off Γ, lacks the crystal's symmetry. For 107 bulk crystals with that warning, the HSE06 gaps were within 0.1 eV of VASP's. Its effect on the slabs is untested.", "warnings": ["Nothing tests how far the two crystals would react in time, or whether this interface could be grown. Other faces, endings or oxygen contents can give very different values."], "caution": "Some of these results are doubtful; see the notes after them.", "substrate": {"formula": "PbS", "space_group": "Fm-3m", "lattice_lengths_A": [5.944, 5.944, 5.944], "face": "(111)", "cells_in_the_ending": 2, "outer_planes_before_relaxing": "Pb, S₂ at 1.7 Å", "on_the_relaxed_bare_face": "each element's outermost atom lies at a depth of 0.0 Å for Pb and 1.3 Å for S", "hse06_gap_eV": 0.3, "r2scan_rvv10_gap_without_spin_orbit_coupling_eV": 0.59, "spin_orbit_coupling_included": true, "bare_ionisation_energy_eV": 4.01, "bare_electron_affinity_eV": 3.71}, "film": {"formula": "AgYTe2", "space_group": "P-42_1m", "lattice_lengths_A": [7.124, 7.124, 4.634], "face": "(101)", "cells_in_the_ending": 1, "outer_planes_before_relaxing": "Te₂, Ag at 0.3 Å, Y at 1.1 Å, Y at 1.5 Å", "on_the_relaxed_bare_face": "each element's outermost atom lies at a depth of 0.0 Å for Te, 0.9 Å for Ag and 1.3 Å for Y", "note": "The lattice lengths are the unstrained crystal's, and the bare levels the strained film's.", "hse06_gap_eV": 1.42, "r2scan_rvv10_gap_without_spin_orbit_coupling_eV": 1.08, "spin_orbit_coupling_included": true, "bare_ionisation_energy_eV": 5.44, "bare_electron_affinity_eV": 4.02}, "fit": "1 cell of AgYTe₂(101) on 4 of PbS(111), with [010] along [1-21], in 61.2 Å² and 104 atoms; the film is strained by +2.2% and −1.1% in the plane and −0.5% along its normal", "values": {"valence_offset_eV": -0.87, "conduction_offset_eV": 0.25, "work_of_separation_J_per_m2": 0.37, "shortest_distance_across_A": 3.32, "interface_dipole_eV": 0.56, "alignment": "straddling (type I), with the lower conduction edge in PbS and the higher valence edge in PbS"}, "standard_errors": {}, "definitions": {"valence_offset_eV": "The film's valence edge less the substrate's.", "conduction_offset_eV": "The film's conduction edge less the substrate's.", "work_of_separation_J_per_m2": "The energy to part the interface into two relaxed slabs, with the film still strained.", "shortest_distance_across_A": "The shortest distance between an atom of the substrate and one of the film.", "interface_dipole_eV": "How far joining raises the film's levels against the substrate's, from where a common vacuum level puts them."}, "search": ["the learned potential PET-MAD, with D3's dispersion, relaxed 32 placings, and has a work of separation of 0.37 J/m² for this one", "PbS(111) is made neutral by a partly filled outer plane, and ends, before relaxing and in 2 cells of its face, in Pb, S₂ at 1.7 Å", "AgYTe₂ ends, before relaxing and in one cell of its face, in Te₂, Ag at 0.3 Å, Y at 1.1 Å, Y at 1.5 Å"], "other_endings": [], "bonding": "shortest distance across 3.32 Å (Y–Pb, the film's atom first); contacts within 1.17 times their covalent radii and 0.7 Å of both atoms' shortest: Y–Pb 1.6 per nm² at 3.32 Å", "structure": {"cell_A": [[0.0, 7.28, 0.0], [-8.407, 0.0, 0.0], [0.0, 0.0, 60.48]], "symbols": "Pb S S Pb Pb S S Pb Pb S S Pb Pb S S Pb Pb S S Pb Pb S S Pb Pb S S Pb Pb S S Pb Pb S S Pb Pb S S Pb Pb S S Pb Pb S S Pb Pb S S Pb Pb S S Pb Te Te Ag Y Y Ag Te Te Te Te Ag Y Y Ag Te Te Te Te Ag Y Y Ag Te Te Te Te Ag Y Y Ag Te Te Te Te Ag Y Y Ag Te Te Te Te Ag Y Y Ag Te Te", "substrate_atoms": 56, "positions_from_the_learned_potential_A": [[-2.1, 6.24, 6.69], [-4.2, 5.03, 8.0], [-2.11, 1.09, 8.21], [-4.21, 0.05, 9.84], [-2.1, 3.64, 9.84], [-2.1, 5.99, 11.61], [-4.2, 2.51, 11.51], [-2.1, 1.21, 13.29], [-4.2, 4.85, 13.29], [-4.2, 0.0, 15.01], [-2.1, 3.64, 15.01], [-4.2, 2.43, 16.72], [-2.1, 6.07, 16.72], [-2.1, 1.21, 18.44], [-4.2, 4.85, 18.44], [-2.1, 3.64, 20.16], [-4.2, 0.0, 20.16], [-4.2, 2.43, 21.87], [-2.1, 6.07, 21.87], [-4.2, 4.85, 23.59], [-2.1, 1.21, 23.59], [-2.1, 3.71, 25.21], [-4.2, 7.16, 25.36], [-2.11, 6.05, 27.06], [-4.2, 2.4, 27.0], [-4.23, 4.68, 28.79], [-2.1, 1.28, 28.54], [-2.11, 3.26, 30.26], [-6.3, 6.24, 6.69], [-8.41, 5.03, 8.0], [-6.31, 1.09, 8.21], [-0.0, 0.05, 9.84], [-6.3, 3.64, 9.84], [-6.31, 5.99, 11.61], [-8.41, 2.51, 11.51], [-6.3, 1.21, 13.29], [-8.41, 4.85, 13.29], [0.0, 0.0, 15.01], [-6.3, 3.64, 15.01], [0.0, 2.43, 16.72], [-6.3, 6.07, 16.72], [-6.3, 1.21, 18.44], [-8.41, 4.85, 18.44], [-6.3, 3.64, 20.16], [0.0, 0.0, 20.16], [0.0, 2.43, 21.87], [-6.3, 6.07, 21.87], [0.0, 4.85, 23.59], [-6.3, 1.21, 23.59], [-6.31, 3.73, 25.23], [-0.01, 7.22, 25.33], [-6.27, 6.06, 27.07], [-8.4, 2.39, 27.03], [-8.4, 4.63, 28.99], [-6.3, 1.32, 28.59], [-6.26, 3.46, 30.1], [-3.47, 4.89, 53.79], [-7.75, 3.99, 53.65], [-5.32, 2.98, 52.86], [-5.96, 6.08, 52.55], [-1.82, 2.87, 52.3], [-2.33, 6.16, 51.56], [-8.38, 0.46, 51.54], [-4.21, 1.06, 51.28], [-5.97, 4.71, 49.88], [-1.91, 4.06, 49.59], [-7.89, 2.53, 49.62], [-8.38, 6.21, 48.85], [-4.4, 2.58, 48.5], [-4.92, 6.21, 47.7], [-2.45, 0.41, 47.65], [-6.83, 1.1, 47.39], [-0.04, 4.74, 46.09], [-4.42, 4.05, 45.83], [-1.95, 2.57, 45.78], [-2.47, 6.21, 44.98], [-6.9, 2.58, 44.63], [-7.42, 6.21, 43.83], [-4.95, 0.41, 43.79], [-0.92, 1.1, 43.53], [-2.54, 4.74, 42.22], [-6.91, 4.05, 41.96], [-4.45, 2.57, 41.91], [-4.97, 6.21, 41.12], [-0.99, 2.58, 40.77], [-1.51, 6.21, 39.97], [-7.45, 0.41, 39.92], [-3.42, 1.1, 39.66], [-5.04, 4.74, 38.36], [-1.01, 4.05, 38.1], [-6.95, 2.57, 38.05], [-7.47, 6.21, 37.25], [-3.46, 2.64, 36.92], [-3.98, 6.15, 36.13], [-1.55, 0.44, 36.18], [-5.87, 1.07, 35.89], [-7.66, 4.77, 34.41], [-3.47, 4.12, 34.18], [-1.09, 2.52, 34.25], [-1.69, 6.54, 33.47], [-5.91, 2.46, 33.27], [-6.45, 6.54, 32.7], [-4.09, 0.44, 32.0], [-0.0, 1.24, 31.99]], "relaxed_positions_A": [[-2.1, 6.24, 6.69], [-4.2, 5.03, 8.0], [-2.11, 1.09, 8.21], [-4.21, 0.05, 9.84], [-2.1, 3.64, 9.84], [-2.1, 5.99, 11.61], [-4.2, 2.51, 11.51], [-2.1, 1.21, 13.29], [-4.2, 4.85, 13.29], [-4.2, 0.0, 15.01], [-2.1, 3.64, 15.01], [-4.2, 2.43, 16.72], [-2.1, 6.07, 16.72], [-2.1, 1.21, 18.44], [-4.2, 4.85, 18.44], [-2.1, 3.64, 20.16], [-4.2, 0.0, 20.16], [-4.2, 2.43, 21.87], [-2.1, 6.07, 21.87], [-4.2, 4.85, 23.59], [-2.1, 1.21, 23.59], [-2.09, 3.72, 25.24], [-4.19, 7.17, 25.39], [-2.1, 6.06, 27.01], [-4.2, 2.39, 27.0], [-4.21, 4.71, 28.78], [-2.11, 1.29, 28.58], [-2.12, 3.33, 30.22], [-6.3, 6.24, 6.69], [-8.41, 5.03, 8.0], [-6.31, 1.09, 8.21], [-0.0, 0.05, 9.84], [-6.3, 3.64, 9.84], [-6.31, 5.99, 11.61], [-8.41, 2.51, 11.51], [-6.3, 1.21, 13.29], [-8.41, 4.85, 13.29], [0.0, 0.0, 15.01], [-6.3, 3.64, 15.01], [0.0, 2.43, 16.72], [-6.3, 6.07, 16.72], [-6.3, 1.21, 18.44], [-8.41, 4.85, 18.44], [-6.3, 3.64, 20.16], [0.0, 0.0, 20.16], [0.0, 2.43, 21.87], [-6.3, 6.07, 21.87], [0.0, 4.85, 23.59], [-6.3, 1.21, 23.59], [-6.31, 3.73, 25.24], [-0.01, 7.24, 25.36], [-6.28, 6.06, 27.03], [-8.4, 2.39, 27.04], [-8.37, 4.68, 29.02], [-6.29, 1.32, 28.62], [-6.24, 3.49, 30.09], [-3.5, 4.86, 53.78], [-7.78, 3.96, 53.64], [-5.36, 2.95, 52.85], [-5.99, 6.05, 52.53], [-1.85, 2.84, 52.29], [-2.36, 6.12, 51.54], [-8.42, 0.43, 51.52], [-4.24, 1.03, 51.27], [-6.0, 4.68, 49.87], [-1.95, 4.03, 49.57], [-7.92, 2.5, 49.6], [-8.41, 6.18, 48.83], [-4.43, 2.55, 48.48], [-4.95, 6.18, 47.68], [-2.48, 0.38, 47.64], [-6.86, 1.07, 47.38], [-0.08, 4.71, 46.07], [-4.45, 4.02, 45.81], [-1.98, 2.54, 45.76], [-2.5, 6.18, 44.97], [-6.93, 2.55, 44.62], [-7.45, 6.18, 43.82], [-4.98, 0.38, 43.77], [-0.95, 1.07, 43.51], [-2.58, 4.71, 42.21], [-6.95, 4.02, 41.95], [-4.48, 2.54, 41.9], [-5.0, 6.18, 41.1], [-1.02, 2.55, 40.75], [-1.54, 6.18, 39.96], [-7.48, 0.38, 39.91], [-3.45, 1.07, 39.65], [-5.07, 4.71, 38.34], [-1.04, 4.02, 38.08], [-6.98, 2.54, 38.04], [-7.5, 6.18, 37.24], [-3.5, 2.61, 36.87], [-4.0, 6.12, 36.1], [-1.57, 0.4, 36.14], [-5.9, 1.04, 35.88], [-7.64, 4.71, 34.4], [-3.48, 4.06, 34.16], [-1.09, 2.47, 34.17], [-1.66, 6.46, 33.43], [-5.93, 2.39, 33.2], [-6.49, 6.52, 32.66], [-4.08, 0.36, 32.02], [-0.03, 1.18, 31.92]], "largest_force_eV_per_A": 0.053}, "notes_on_the_results": {"warnings": ["PbS's bare levels, and so the dipole, are those of its partly filled plane, and may be far from a real surface's. So may the line-up, where the crystals hardly bond.", "Spin–orbit coupling may close or invert PbS's gap, so its edges may be out by a few tenths of an eV.", "The comparison with measurements had no search of the whole zone, and took every spin–orbit shift from r²SCAN, so it doesn't test how the edges of PbS are found here."]}, "run_times": ["structure search with the learned potential PET-MAD and D3 (104 atoms): 198 s on 16 vCPUs (AMD EPYC).", "r²SCAN+rVV10 potentials and edges of a bulk crystal in our DFT code, 2 runs (2 to 8 atoms): 5 to 6 s each on 16 vCPUs (AMD EPYC).", "HSE06 band edges of a bulk crystal in our DFT code, 2 runs (2 to 8 atoms): 8 to 19 s each on 16 vCPUs (AMD EPYC).", "r²SCAN+rVV10 relaxation of a slab in our DFT code, 3 runs (48 to 104 atoms): 46 to 317 s each on 16 vCPUs (Intel Xeon).", "r²SCAN+rVV10 single point of a slab in our DFT code, 3 runs (48 to 104 atoms): 49 to 407 s each on 16 vCPUs (Intel Xeon).", "HSE06 band edges of PbS, at listed points and over the zone, in our DFT code (2 atoms): 9 s on 16 vCPUs (AMD EPYC).", "HSE06 band edges of PbS over the zone, without and with spin–orbit coupling, each started from r²SCAN, in our DFT code (2 atoms): 54 s on 16 vCPUs (Intel Xeon).", "HSE06 band edges of AgYTe₂, at listed points and over the zone, in our DFT code (8 atoms): 19 s on 16 vCPUs (AMD EPYC)."]}